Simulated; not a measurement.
{"formula": "Fr2GeOS2", "space_group": "C2/m", "property": "orbital make-up of the electronic states", "method": {"name": "r²SCAN+rVV10, with Löwdin's projections of the states", "program": "our DFT code", "known_error": "In our tests on 61 crystals, our DFT code and VASP agreed within 0.05 eV on a centre and 1 point on a share nine times in ten, but another choice of orbitals often changes a share by 10 to 60% of itself, and typically moves a centre by 0.1 eV, or by 0.3 for an early metal's d and 0.7 for a metal's p."}, "notes": ["Our DFT code projects the states on free atoms' orbitals, made orthogonal by Löwdin's method, and our own script averages over energy, so counts and shares are approximate.", "A shell's centre is the mean energy of the middle 80% of its filled states, over all its element's atoms, and its marks are the means around their 10% and 90% points. Its count includes its share of the bonds, so a formally empty shell has one too.", "Energies are from the valence-band top, and states are counted down to −12 eV, or −17 for Ge 4s. A shell may have gaps between its marks, so its centre is a mean and needn't be a level. Weight in a distant band can pull a mark far out, and the centre too.", "The shares of the highest filled and the lowest empty state are means over any states that are degenerate with them. Those within 0.3 eV can differ, since a flatter band nearby can outweigh that state.", "The values leave out spin–orbit coupling.", "The remaining notes are on the crystal's structure and ground state.", "Nearly all the compounds of Fr from which the hull is built are copies of like elements' compounds, so a missing competing phase is likelier than usual.", "The gap in r²SCAN+rVV10 is typically 20 to 30% too narrow, by our tests."], "caution": "Some of these results are doubtful; see the notes after them.", "structure": {"cell": {"a": 14.262, "b": 7.1, "c": 9.984, "beta": 130.51}, "sites": [["Fr", "4i", 0.0619, 0, 0.3073], ["Fr", "4i", 0.2948, 0, 0.1907], ["Ge", "4i", 0.3944, 0, 0.8339], ["O", "4g", 0, 0.3203, 0], ["S", "4i", 0.2176, 0, 0.7691], ["S", "4i", 0.3923, 0, 0.6162]], "relaxed_in": "r²SCAN+rVV10", "starting_structure": "a guess, made by putting other elements into another crystal's structure, with its cell estimated from like compounds, by learned potentials and a fit to DFT's volumes"}, "values": {"filled_shells": {"Ge 4s": {"electrons_per_atom": 0.9, "centre_eV": -8.63, "lower_mark_eV": -12.4, "upper_mark_eV": -5.1}, "Ge 4p": {"electrons_per_atom": 1.5, "centre_eV": -4.79, "lower_mark_eV": -11.3, "upper_mark_eV": -1.5}, "O 2p": {"electrons_per_atom": 5.0, "centre_eV": -3.06, "lower_mark_eV": -6.3, "upper_mark_eV": -1.1}, "S 3p": {"electrons_per_atom": 4.9, "centre_eV": -1.02, "lower_mark_eV": -4.0, "upper_mark_eV": -0.2}}, "shares_within_0.3_eV_of_the_valence_band_top_percent": {"S 3p": 92, "O 2p": 3, "the rest": 5}, "shares_within_0.3_eV_of_the_conduction_band_bottom_percent": {"S 3p": 15, "Ge 4s": 11, "O 2p": 2, "the rest": 72}, "shares_of_the_highest_filled_state_percent": {"S 3p": 91, "O 2p": 4, "the rest": 5}, "shares_of_the_lowest_empty_state_percent": {"S 3p": 11, "Ge 4s": 9, "O 2p": 2, "the rest": 78}}, "ground_state": {"method": "r²SCAN+rVV10", "program": "our DFT code", "energy_above_hull_meV_per_atom": 0, "magnetic_order": "none"}, "notes_on_the_results": {"notes": ["What a shell has below the lowest energy that is counted, as in the 2s bands of N, O and F, is left out, so its count can be short. That limit may run through a band here, so the marks and centres of Ge 4p may depend on it.", "The rest of the states lies in shells that aren't named, such as most elements' outer s, or in no orbital, as between the atoms. At the conduction-band bottom it is so large that the named shells are a poor description. Most metals' empty p shells aren't projected on, so their neighbours' counts and shares take in part of that weight."]}, "run_times": {"this_property": ["Our DFT code, r²SCAN+rVV10 single point with density of states (12 atoms, 5×5×5 k-mesh, 10×10×10 k-mesh for the density of states): 85 s on 16 vCPUs (Intel Xeon)."]}}